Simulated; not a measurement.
{"series": "Wet etching by H₃O⁺ (hydrolysis), with 3 further water molecules: Si(OH)₃ bound to a precursor's leftover group", "what_changes": "the group that leaves", "about": "These values are gathered from the members' own records, and the series may have further members that aren't given here. A pair of members is compared in the methods that have both. The methods disagree on it if two put it in opposite orders, each by more than any stated margin, and it's otherwise too close to tell if one is within that margin. Signs are counted likewise. A percentage is null where the mean size is within the margin. Agreement between methods doesn't show that they're right.", "quantities": [{"quantity": "the free-energy barrier at 25 °C, in kJ/mol, as the largest rise from the separate reactants, their complex or an intermediate", "methods_and_checks": ["Each cluster is a free molecule, whose name gives the bond that breaks after a dash, or as atoms 1 and 2 of its SMILES, and one step's rate isn't a film's etch rate. The functionals' values are def2-TZVPD single points by PySCF 2.15.1, in SMD water unless another continuum is named, on B3LYP-D4's structures, which a learned potential proposed, and with B3LYP-D4's vibrations. Any CCSD(T) is Psi4 1.11's DLPNO, with MP2's correction to the basis limit and ωB97M-V's solvation. The separate reactants are the cluster alone, and the etchant with its waters, each at 1 mol/L but for water, which is pure. Every method's barrier is along the path whose top is the lowest found by ωB97M-V, though it may start from a minimum beside that path, and every method's highest free energy is on that same path, which needn't be the lowest by the other methods. These calculations missed their check against measurements. ωB97M-V's barriers are 13 kJ/mol (17%) off on average for molecules in water, and order 49 of 53 clearly different pairs rightly, but its differences are about as far off as the measured ones are large. Against films' etch rates it's 27 kJ/mol (30%) off for Si, Ge and their compounds, and 44 (54%) too low for metals' oxides. It orders only 24 of 35 clear pairs of films rightly, and wrongly makes nitride faster than silica in dilute HF, and Ge slower than Si in H₂O₂.", "H₃O⁺ has to stay beside the bond, and one of its own few waters attacks, so its barrier is probably higher than in a bath. ", "Water's own path also runs in such a bath, so a barrier above water's doesn't mean that this etchant slows the step."], "members": [{"member": "Si(OH)₃–OH", "note": "Associative.", "PBE0-D3(BJ)": 68.3, "r²SCAN-D4": 64.9, "LC-ωPBE-D3(BJ)": 69.1, "CCSD(T)": 72.2, "ωB97M-V in C-PCM": 64.9}, {"member": "Si(OH)₃–OCH₃", "note": "Associative.", "PBE0-D3(BJ)": 67.5, "r²SCAN-D4": 60.6, "LC-ωPBE-D3(BJ)": 69.9, "CCSD(T)": 71.4, "ωB97M-V in C-PCM": 66.4}, {"member": "Si(OH)₃–OC₂H₅", "note": "Associative.", "PBE0-D3(BJ)": 69.2, "r²SCAN-D4": 63.5, "LC-ωPBE-D3(BJ)": 71.4, "ωB97M-V in C-PCM": 66.9}, {"member": "Si(OH)₃–OC(O)CH₃", "note": "Associative.", "PBE0-D3(BJ)": 60.3, "r²SCAN-D4": 56.2, "LC-ωPBE-D3(BJ)": 65.6, "ωB97M-V in C-PCM": 63.6}]}, {"quantity": "the path's highest free energy above the separate reactants at 25 °C, in kJ/mol", "methods_and_checks": ["Each cluster is a free molecule, whose name gives the bond that breaks after a dash, or as atoms 1 and 2 of its SMILES, and one step's rate isn't a film's etch rate. The functionals' values are def2-TZVPD single points by PySCF 2.15.1, in SMD water unless another continuum is named, on B3LYP-D4's structures, which a learned potential proposed, and with B3LYP-D4's vibrations. Any CCSD(T) is Psi4 1.11's DLPNO, with MP2's correction to the basis limit and ωB97M-V's solvation. The separate reactants are the cluster alone, and the etchant with its waters, each at 1 mol/L but for water, which is pure. Every method's barrier is along the path whose top is the lowest found by ωB97M-V, though it may start from a minimum beside that path, and every method's highest free energy is on that same path, which needn't be the lowest by the other methods. These calculations missed their check against measurements. ωB97M-V's barriers are 13 kJ/mol (17%) off on average for molecules in water, and order 49 of 53 clearly different pairs rightly, but its differences are about as far off as the measured ones are large. Against films' etch rates it's 27 kJ/mol (30%) off for Si, Ge and their compounds, and 44 (54%) too low for metals' oxides. It orders only 24 of 35 clear pairs of films rightly, and wrongly makes nitride faster than silica in dilute HF, and Ge slower than Si in H₂O₂.", "H₃O⁺ has to stay beside the bond, and one of its own few waters attacks, so its barrier is probably higher than in a bath. ", "Water's own path also runs in such a bath, so a barrier above water's doesn't mean that this etchant slows the step."], "members": [{"member": "Si(OH)₃–OH", "PBE0-D3(BJ)": 68.3, "r²SCAN-D4": 64.9, "LC-ωPBE-D3(BJ)": 69.1, "CCSD(T)": 72.2, "ωB97M-V in C-PCM": 64.9}, {"member": "Si(OH)₃–OCH₃", "PBE0-D3(BJ)": 67.5, "r²SCAN-D4": 60.6, "LC-ωPBE-D3(BJ)": 69.9, "CCSD(T)": 71.4, "ωB97M-V in C-PCM": 66.4}, {"member": "Si(OH)₃–OC₂H₅", "PBE0-D3(BJ)": 69.2, "r²SCAN-D4": 63.5, "LC-ωPBE-D3(BJ)": 71.4, "ωB97M-V in C-PCM": 66.9}, {"member": "Si(OH)₃–OC(O)CH₃", "PBE0-D3(BJ)": 60.3, "r²SCAN-D4": 56.2, "LC-ωPBE-D3(BJ)": 65.6, "ωB97M-V in C-PCM": 63.6}]}]}